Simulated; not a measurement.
{"material": "Fm-3m Co₂FeAl(110) on F-43m AlAs(110)", "family": "metals on semiconductors and insulators", "design": {"substrate": "AlAs", "film": "Co2FeAl", "fit": 1}, "method": "One abrupt interface between two stoichiometric slabs in vacuum, at 0 K, with the film strained to the substrate. Indices are on the axes of each space group's standard setting. Each crystal was relaxed beforehand in r²SCAN+rVV10 in VASP. The learned potential PET-MAD ranked its faces and endings, and with D3 chose the arrangement, and but for magnetic metals and some other magnets set the film's thinning and inner displacements and each slab's far face, which DFT holds as they are. r²SCAN+rVV10 in our DFT code (PAW, 480 eV, dipole correction) relaxed up to 6 Å on each side of the interface, and the same atoms of each slab alone, for up to three pairs of endings. The values are those of the pair with the highest work of separation less the cost of its two cuts, which is the potential's less what the bare slabs gain in DFT. Band edges are those of the unstrained bulk crystals in HSE06, plus any spin–orbit shift from r²SCAN in VASP, lined up by the atoms' potentials in each slab's middle, and followed to the interface along any field there.", "check_against_measurements": {"summary": "The barriers were compared with published measurements on 249 pairs, whatever face was measured and with a pair's two barriers related by its measured gap, and were 0.45 eV off for electrons and 0.53 for holes (root mean square), with the largest misses on wide gaps. Their differences between two substrates under one metal beat predicting none, though for electrons only narrowly without the gaps of over 5 eV, but those between two metals on one substrate didn't: they were 0.44 eV off against 0.38, though 70% of those measured at 0.2 eV or more had the right sign. The works were compared with those of 62 pairs, mostly from liquid drops on ceramics or glass and then raised by 28% (the median by which the solid metals' calculated surface energies exceed their liquids' measured surface tensions), and were 0.76 J/m² too high on average, most of all on nitrides, SiC and diamond, and their differences were worse than predicting none (1.04 against 0.54 J/m²). The dipole is unchecked. Where two metals' barriers were calculated to differ by 0.65 eV or more, the measured difference was typically a third of that, so a ranking of metals is the calculation's, and may not hold in real contacts. The 25 electron barriers that were calculated at 0.6 eV or less, with 1.5 eV or more for holes, were 0.5 eV too low on average. About a fifth of the library was added after this comparison: most of its magnets, ordered alloys and semimetals, every crystal of over 24 atoms, and those with Pr, Nd or a noble gas. Eleven electron barriers with those metals, seven of them Cr's, were then 0.77 eV off, or 0.43 without Cr on BN, which was 2.2 eV too low. Three more were stopped unfinished.", "properties": {"electron barrier": {"bar": "missed, with an error in a change of substrate of 0.63 eV, against a bar of 0.40 and 1.31 for predicting no change", "least_change_taken_as_resolved": "0.65 eV"}, "hole barrier": {"bar": "missed, with an error in a change of substrate of 0.80 eV, against a bar of 0.40 and 1.71 for predicting no change", "least_change_taken_as_resolved": "0.8 eV"}}, "failed": {"a barrier's change between two metals on one substrate": "an error of 0.44 eV, against a bar of 0.40 and 0.38 for predicting no change", "work of separation": "an error in a change of 1.04 J/m², against a bar of 0.45 and 0.54 for predicting no change"}}, "known_limit": "Against measurements of liquid metals on crystals with a gap, this method's works of separation did worse than predicting no change. They are those of ideal, clean faces, and can be many times the measured ones, above all on diamond, SiC and nitrides. Our DFT code often warns that a k-mesh, which is shifted off Γ, lacks the crystal's symmetry. For 107 bulk crystals with that warning, the HSE06 gaps were within 0.1 eV of VASP's. Its effect on the slabs is untested.", "warnings": ["Nothing tests how far the two crystals would react in time, or whether this interface could be grown. Other faces, endings or oxygen contents can give very different values."], "substrate": {"formula": "AlAs", "space_group": "F-43m", "lattice_lengths_A": [5.667, 5.667, 5.667], "face": "(110)", "cells_in_the_ending": 1, "outer_planes_before_relaxing": "AlAs, AlAs at 2.0 Å", "on_the_relaxed_bare_face": "each element's outermost atom lies at a depth of 0.0 Å for As and 0.7 Å for Al", "hse06_gap_eV": 1.98, "r2scan_rvv10_gap_without_spin_orbit_coupling_eV": 1.76, "spin_orbit_coupling_included": true, "bare_ionisation_energy_eV": 5.74, "bare_electron_affinity_eV": 3.76}, "film": {"formula": "Co2FeAl", "space_group": "Fm-3m", "lattice_lengths_A": [5.644, 5.644, 5.644], "face": "(110)", "cells_in_the_ending": 1, "outer_planes_before_relaxing": "Co₂FeAl, Co₂FeAl at 2.0 Å", "on_the_relaxed_bare_face": "each element's outermost atom lies at a depth of 0.0 Å for Al, 0.1 Å for Co and 0.1 Å for Fe", "note": "The lattice lengths are the unstrained crystal's, and the bare levels the strained film's.", "bare_work_function_eV": 4.85}, "fit": "1 cell of Co₂FeAl(110) on 1 of AlAs(110), with [1-10] along [1-10], in 22.7 Å² and 42 atoms; the film is strained by +0.4% and +0.4% in the plane and −0.5% along its normal", "values": {"electron_barrier_eV": 0.76, "hole_barrier_eV": 1.22, "work_of_separation_J_per_m2": 2.44, "shortest_distance_across_A": 2.28, "interface_dipole_eV": 0.33}, "standard_errors": {}, "definitions": {"electron_barrier_eV": "The substrate's conduction edge less the Fermi level.", "hole_barrier_eV": "The Fermi level less the substrate's valence edge.", "work_of_separation_J_per_m2": "The energy to part the interface into two relaxed slabs, with the film still strained.", "shortest_distance_across_A": "The shortest distance between an atom of the substrate and one of the film.", "interface_dipole_eV": "How far joining raises the film's levels against the substrate's, from where a common vacuum level puts them."}, "search": ["the learned potential PET-MAD, with D3's dispersion, relaxed 32 placings, and has a work of separation of 2.27 J/m² for this one", "AlAs ends, before relaxing and in one cell of its face, in AlAs, AlAs at 2.0 Å", "Co₂FeAl ends, before relaxing and in one cell of its face, in Co₂FeAl, Co₂FeAl at 2.0 Å", "the potential has no spin, and was given Ni in place of Co and Cr in place of Fe", "in the search, ferromagnetic Co₂FeAl kept its bulk's structure throughout"], "other_endings": [], "bonding": "shortest distance across 2.28 Å (Co–Al, the film's atom first); contacts within 1.17 times their covalent radii and 0.7 Å of both atoms' shortest: Co–Al 8.8 per nm² at 2.28–2.54 Å, Fe–As 4.4 per nm² at 2.49 Å, Al–As 4.4 per nm² at 2.54 Å, Co–As 8.8 per nm² at 2.76–2.79 Å, Fe–Al 8.8 per nm² at 2.77–2.79 Å", "structure": {"cell_A": [[4.007, 0.0, 0.0], [0.0, 5.667, 0.0], [0.0, 0.0, 43.2]], "symbols": "Al As Al As Al As Al As Al As Al As Al As Al As Al As Co Co Fe Al Co Co Fe Al Co Co Fe Al Co Co Fe Al Co Co Fe Al Co Co Fe Al", "substrate_atoms": 18, "positions_from_the_learned_potential_A": [[4.0, 5.24, 8.18], [2.0, 4.08, 7.5], [2.0, 2.85, 9.62], [4.01, 1.43, 9.73], [0.0, 5.65, 11.73], [2.0, 4.22, 11.7], [2.0, 2.83, 13.72], [0.0, 1.42, 13.72], [0.0, 0.0, 15.72], [2.0, 4.25, 15.72], [2.0, 2.83, 17.73], [0.0, 1.42, 17.73], [0.0, 0.0, 19.7], [2.01, 4.26, 19.73], [1.99, 2.81, 21.69], [4.0, 1.42, 21.71], [0.04, 0.14, 23.78], [2.13, 4.22, 23.7], [1.71, 1.26, 35.7], [1.71, 4.09, 35.7], [3.71, 2.67, 35.7], [3.71, 5.51, 35.7], [3.71, 4.09, 33.72], [3.71, 1.26, 33.72], [1.71, 5.51, 33.72], [1.71, 2.67, 33.72], [1.71, 1.26, 31.73], [1.71, 4.09, 31.73], [3.71, 2.67, 31.73], [3.71, 5.51, 31.73], [3.71, 4.09, 29.74], [3.71, 1.26, 29.74], [1.71, 5.51, 29.74], [1.71, 2.67, 29.74], [1.71, 1.26, 27.76], [1.71, 4.09, 27.76], [3.71, 2.67, 27.76], [3.71, 5.51, 27.76], [3.71, 4.09, 25.77], [3.71, 1.26, 25.77], [1.71, 5.51, 25.77], [1.71, 2.67, 25.77]], "relaxed_positions_A": [[4.0, 5.24, 8.18], [2.0, 4.08, 7.5], [2.0, 2.85, 9.62], [4.01, 1.43, 9.73], [0.0, 5.65, 11.73], [2.0, 4.22, 11.7], [2.0, 2.83, 13.72], [0.0, 1.42, 13.72], [0.0, 0.0, 15.72], [2.0, 4.25, 15.72], [2.0, 2.83, 17.73], [0.0, 1.42, 17.73], [-0.02, -0.0, 19.72], [1.99, 4.25, 19.73], [1.97, 2.82, 21.71], [3.98, 1.41, 21.72], [-0.06, 0.26, 23.88], [1.95, 4.23, 23.74], [1.91, 1.29, 35.7], [1.91, 4.13, 35.7], [3.91, 2.71, 35.7], [3.91, 5.54, 35.7], [3.91, 4.13, 33.72], [3.91, 1.29, 33.72], [1.91, 5.54, 33.72], [1.91, 2.71, 33.72], [1.91, 1.29, 31.73], [1.91, 4.13, 31.73], [3.91, 2.71, 31.73], [3.91, 5.54, 31.73], [3.92, 4.13, 29.76], [3.92, 1.3, 29.74], [1.91, 5.54, 29.74], [1.91, 2.71, 29.74], [1.92, 1.28, 27.77], [1.92, 4.1, 27.7], [3.92, 2.74, 27.74], [3.92, 5.48, 27.77], [3.93, 4.11, 25.65], [3.93, 1.27, 25.93], [1.93, 5.65, 25.79], [1.93, 2.59, 25.68]], "largest_force_eV_per_A": 0.043}, "run_times": ["structure search with the learned potential PET-MAD and D3 (42 atoms): 103 s on 16 vCPUs (AMD EPYC).", "r²SCAN+rVV10 potentials and edges of a bulk crystal in our DFT code (2 atoms): 4 s on 16 vCPUs (AMD EPYC).", "HSE06 band edges of a bulk crystal in our DFT code (2 atoms): 6 s on 16 vCPUs (AMD EPYC).", "r²SCAN+rVV10 relaxation of a slab in our DFT code, 3 runs (18 to 42 atoms): 20 to 457 s each on 16 vCPUs (AMD EPYC, Intel Xeon).", "r²SCAN+rVV10 single point of a slab in our DFT code, 3 runs (18 to 42 atoms): 12 to 318 s each on 16 vCPUs (AMD EPYC, Intel Xeon)."]}